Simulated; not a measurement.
{"formula": "Au3P", "space_group": "Pmmn", "property": "plasma frequency and Fermi velocity", "method": {"name": "r²SCAN", "program": "The DFT code and BoltzTraP2 26.3.1", "known_error": "In our tests on 28 metals, its plasma frequencies missed the measured ones by 13% in the median and were mostly too high, most of all in the magnets Fe and FeSn, at 1.7 and 2.6 times the measured."}, "notes": ["BoltzTraP2 interpolated the bands from 1617 irreducible k-points. The sums over the Fermi surface are at 300 K, without spin–orbit coupling. The plasma frequency is Drude's, unscreened. All electrons are taken to have one mean free path λ, which isn't calculated. Correlations that make electrons heavier are left out."], "caution": "The crystal's structure or ground state is in some doubt; see the notes after the results.", "values": {"plasma_frequency_eV": 4.09, "rms_fermi_velocity_1e5_m_per_s": 6.69, "resistivity_times_mean_free_path_1e-16_ohm_m2": 21.2, "lowest_plasma_frequency_eV": 3.14, "highest_plasma_frequency_eV": 5.18, "resistivity_times_mean_free_path_along_best_axis_1e-16_ohm_m2": 13.5, "resistivity_times_mean_free_path_along_worst_axis_1e-16_ohm_m2": 33.5}, "structure": {"origin_choice": 2, "cell": {"a": 2.992, "b": 8.14, "c": 6.061}, "sites": [["Au", "2a", 0.25, 0.25, 0.2419], ["Au", "4e", 0.25, 0.061, 0.6762], ["P", "2b", 0.25, 0.75, 0.1053]], "relaxed_in": "r²SCAN", "starting_structure": "a guess, made by putting other elements into a known structure and scaling its cell"}, "ground_state": {"method": "r²SCAN", "program": "dft", "energy_above_hull_meV_per_atom": 264, "magnetic_order": "none"}, "notes_on_the_results": {"notes": ["The plasma frequency is 5.18 eV along a, 3.67 along c and 3.14 along b, with a root mean square of 4.09. On their own k-mesh, these sums have 0.26 states per eV and atom at the Fermi level.", "The resistivity times λ is 13.5 × 10⁻¹⁶ Ω m² along a, 26.5 along c and 33.5 along b, with a harmonic mean of 21.2.", "The remaining notes are on the crystal's structure and ground state.", "The crystal's relaxation moved far from the starting structure.", "Started from a learned potential's guess instead, DFT relaxes the crystal into another form, with space group Pmmn and 20.15 Å³ per atom, which is 4 meV per atom lower."]}, "run_times": {"this_property": ["r²SCAN single point with band energies (8 atoms, 300 k-points, bands at 105 k-points): 17 s on 4 vCPUs (AMD EPYC).", "r²SCAN single point with band energies, 7 runs (8 atoms, 300 k-points): from 10 s (bands at 244 k-points) to 15 s (bands at 320 k-points) on 16 vCPUs (AMD EPYC), summing to 89 s.", "BoltzTraP2, band interpolation and Boltzmann transport, 4 runs (8 atoms): from 11 s (5 bands, 105 irreducible k-points) to 24 s (6 bands, 1,617 irreducible k-points) on 4 vCPUs (AMD EPYC), summing to 59 s.", "Together these used 29 vCPU-minutes."]}}